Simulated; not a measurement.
{"series": "Local modes of C_i–C_i(0) across hosts", "what_changes": "the host", "about": "These values are gathered from the members' own records, and the series may have further members that aren't given here. A pair of members is compared in the methods that have both. The methods disagree on it if two put it in opposite orders, each by more than any stated margin, and it's otherwise too close to tell if one is within that margin. Signs are counted likewise. A percentage is null where the mean size is within the margin. Agreement between methods doesn't show that they're right.", "quantities": [{"quantity": "the harmonic wavenumber of the highest local vibrational mode of the defect's light atoms and their neighbours, in cm⁻¹", "methods_and_checks": ["Plane-wave PAW DFT in VASP, by finite displacements, in cells of 64 to 224 sites. Each method relaxes the defect itself, on one fixed lattice. A mode counts as local only outside the host's phonon bands, so a defect with none may still vibrate faster than one whose mode lies in a gap between them. Another method's value is for the mode that is highest in r²SCAN, though it may not be that method's own highest. It's r²SCAN's value times their ratio, which may be from a smaller cell or fewer k-points. A small v is a vacancy. For modes of heavier atoms, r²SCAN passed a check against 45 measured lines in semiconductors, with none in an oxide. It found no mode for one. Its harmonic values of the rest were 2.0% off on average and 9% at worst, and its changes between defects in one host were 8% off, with the right sign in 269 of the 270 that were over 3%. HSE06 was about 2% off, and PBEsol and RPBE 3 to 4% too low."], "members": [{"member": "4H-SiC", "note": "In r²SCAN it lies 68% above the host's phonon bands. The light atom with the largest share is C (62%), which is nearest to C at 1.35 Å and C at 1.42 Å.", "r²SCAN": 1604.0, "HSE06": 1636.0, "PBEsol": 1583.0, "RPBE": 1577.0}, {"member": "diamond", "note": "In r²SCAN it lies 47% above the host's phonon bands. The light atom with the largest share is C (46%), which is nearest to C at 1.28 Å and C at 1.34 Å.", "r²SCAN": 1989.0, "HSE06": 2017.0, "PBEsol": 1955.0, "RPBE": 1963.0}], "agreement": {"margin": 10.0, "all methods": {"on_each_member's_sign": {"agree": 2, "disagree": 0}, "on_each_pair's_order": {"agree": 1, "disagree": 0}}, "HSE06 against r²SCAN": {"on_each_member's_sign": {"agree": 2, "disagree": 0}, "on_each_pair's_order": {"agree": 1, "disagree": 0}, "mean_difference": 30.0, "mean_absolute_difference_as_percent_of_the_mean_size": 1.7, "mean_absolute_difference_in_changes_between_members_as_percent_of_their_mean_size": 1.0}, "PBEsol against r²SCAN": {"on_each_member's_sign": {"agree": 2, "disagree": 0}, "on_each_pair's_order": {"agree": 1, "disagree": 0}, "mean_difference": -27.5, "mean_absolute_difference_as_percent_of_the_mean_size": 1.5, "mean_absolute_difference_in_changes_between_members_as_percent_of_their_mean_size": 3.4}, "RPBE against r²SCAN": {"on_each_member's_sign": {"agree": 2, "disagree": 0}, "on_each_pair's_order": {"agree": 1, "disagree": 0}, "mean_difference": -26.5, "mean_absolute_difference_as_percent_of_the_mean_size": 1.5, "mean_absolute_difference_in_changes_between_members_as_percent_of_their_mean_size": 0.3}}}]}